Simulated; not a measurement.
{"series": "Ir clusters on W(110)", "what_changes": "the number of atoms", "about": "These values are gathered from the members' own records, and the series may have further members that aren't given here. A pair of members is compared in the methods that have both. The methods disagree on it if two put it in opposite orders, each by more than any stated margin, and it's otherwise too close to tell if one is within that margin. Signs are counted likewise. A percentage is null where the mean size is within the margin. Agreement between methods doesn't show that they're right.", "quantities": [{"quantity": "heaped less flat, for the whole cluster (positive if flat is lower), in eV", "methods_and_checks": ["Slab DFT in our DFT code, on the lowest flat and heaped clusters that a search with learned potentials and DFT found. Each semilocal method relaxed those, and any hybrid's or VASP's values are single points. A positive binding is a gain. One that breaks or much stretches a bond of the slab counts as reacted, and is used only where no other was found, or where most clusters react. A cluster is heaped if an atom sits on top of others, or stands over 1.2 Å above one and clearly further from the slab, so an upright one counts. Any other is called flat, and can be tilted, puckered or even three-dimensional. Either may be a saddle. This method missed our own marks against measurements. In r²SCAN+rVV10, dimers' binding on metals had a median error of 47% (0.09 eV; always guessing the measured median gives 34%), too strong in 6 of 14, with the right sign in 10 of 11 changes over 0.1 eV. Lone atoms' binding, nearly all on metals, had a median error of 26% (0.53 eV; always guessing the measured median gives 15%), too strong in 21 of 26, with the right sign in 48 of 62 changes over 0.1 eV. Whether the flat cluster of six is the lower gave the observed wetting in 50 of 59 pairs, and wrongly said 'wets' in 9 and 'does not wet' in 0, while guessing that metals alone are wetted gets 50. No nitride, silica or passivated face was among these. The search can miss a form's lowest cluster, and the slab, its mesh or a sheet's cell can be too small. A search of twice the effort from another seed, on 25 random pairs whose surface mostly stays intact, ended over 0.1 eV lower for 8 of 129 structures and as much higher for 1 (by at most 1.2 eV, or 11% of that one's binding against free atoms). It found 6 forms that the first hadn't, and missed 3. With a denser mesh (and a metal one layer thicker) or a wider sheet, the binding per atom of 12 clusters of four against free atoms moved by at most 0.09 eV (2%). Heaped less flat moved by at most 0.11 eV (10% of its mean size), but for one case whose new search missed the lowest heap, by 2.0 eV."], "members": [{"member": "2 atoms", "r²SCAN+rVV10": 4.6, "RPBE": 4.1, "PBEsol": 4.86}, {"member": "3 atoms", "r²SCAN+rVV10": 2.98, "RPBE": 2.6, "PBEsol": 2.94}, {"member": "4 atoms", "r²SCAN+rVV10": 3.12, "RPBE": 2.81, "PBEsol": 2.93}, {"member": "5 atoms", "r²SCAN+rVV10": 3.45, "RPBE": 3.15, "PBEsol": 3.27}, {"member": "6 atoms", "r²SCAN+rVV10": 3.62, "RPBE": 3.41, "PBEsol": 3.35}], "agreement": {"margin": 0.05, "all methods": {"on_each_member's_sign": {"agree": 5, "disagree": 0}, "on_each_pair's_order": {"agree": 9, "disagree": 0, "too_close_to_tell": 1}}, "RPBE against r²SCAN+rVV10": {"on_each_member's_sign": {"agree": 5, "disagree": 0}, "on_each_pair's_order": {"agree": 10, "disagree": 0}, "mean_difference": -0.34, "mean_absolute_difference_as_percent_of_the_mean_size": 9.6, "mean_absolute_difference_in_changes_between_members_as_percent_of_their_mean_size": 17.6}, "PBEsol against r²SCAN+rVV10": {"on_each_member's_sign": {"agree": 5, "disagree": 0}, "on_each_pair's_order": {"agree": 9, "disagree": 0, "too_close_to_tell": 1}, "mean_difference": -0.084, "mean_absolute_difference_as_percent_of_the_mean_size": 5.3, "mean_absolute_difference_in_changes_between_members_as_percent_of_their_mean_size": 32.4}}}, {"quantity": "binding of the last atom, against a lone adatom, in eV", "methods_and_checks": ["Slab DFT in our DFT code, on the lowest flat and heaped clusters that a search with learned potentials and DFT found. Each semilocal method relaxed those, and any hybrid's or VASP's values are single points. A positive binding is a gain. One that breaks or much stretches a bond of the slab counts as reacted, and is used only where no other was found, or where most clusters react. A cluster is heaped if an atom sits on top of others, or stands over 1.2 Å above one and clearly further from the slab, so an upright one counts. Any other is called flat, and can be tilted, puckered or even three-dimensional. Either may be a saddle. This method missed our own marks against measurements. In r²SCAN+rVV10, dimers' binding on metals had a median error of 47% (0.09 eV; always guessing the measured median gives 34%), too strong in 6 of 14, with the right sign in 10 of 11 changes over 0.1 eV. Lone atoms' binding, nearly all on metals, had a median error of 26% (0.53 eV; always guessing the measured median gives 15%), too strong in 21 of 26, with the right sign in 48 of 62 changes over 0.1 eV. Whether the flat cluster of six is the lower gave the observed wetting in 50 of 59 pairs, and wrongly said 'wets' in 9 and 'does not wet' in 0, while guessing that metals alone are wetted gets 50. No nitride, silica or passivated face was among these. The search can miss a form's lowest cluster, and the slab, its mesh or a sheet's cell can be too small. A search of twice the effort from another seed, on 25 random pairs whose surface mostly stays intact, ended over 0.1 eV lower for 8 of 129 structures and as much higher for 1 (by at most 1.2 eV, or 11% of that one's binding against free atoms). It found 6 forms that the first hadn't, and missed 3. With a denser mesh (and a metal one layer thicker) or a wider sheet, the binding per atom of 12 clusters of four against free atoms moved by at most 0.09 eV (2%). Heaped less flat moved by at most 0.11 eV (10% of its mean size), but for one case whose new search missed the lowest heap, by 2.0 eV."], "members": [{"member": "2 atoms", "r²SCAN+rVV10": 0.01, "RPBE": -0.06, "PBEsol": 0.07}, {"member": "3 atoms", "r²SCAN+rVV10": 0.35, "RPBE": 0.23, "PBEsol": 0.39}, {"member": "4 atoms", "r²SCAN+rVV10": 0.42, "RPBE": 0.3, "PBEsol": 0.45}, {"member": "5 atoms", "r²SCAN+rVV10": 0.41, "RPBE": 0.3, "PBEsol": 0.46}, {"member": "6 atoms", "r²SCAN+rVV10": 0.3, "RPBE": 0.19, "PBEsol": 0.35}], "agreement": {"margin": 0.05, "all methods": {"on_each_member's_sign": {"agree": 4, "disagree": 1}, "on_each_pair's_order": {"agree": 8, "disagree": 0, "too_close_to_tell": 2}}, "RPBE against r²SCAN+rVV10": {"on_each_member's_sign": {"agree": 4, "disagree": 0, "too_close_to_tell": 1}, "on_each_pair's_order": {"agree": 8, "disagree": 0, "too_close_to_tell": 2}, "mean_difference": -0.106, "mean_absolute_difference_as_percent_of_the_mean_size": 35.6, "mean_absolute_difference_in_changes_between_members_as_percent_of_their_mean_size": 11.8}, "PBEsol against r²SCAN+rVV10": {"on_each_member's_sign": {"agree": 4, "disagree": 0, "too_close_to_tell": 1}, "on_each_pair's_order": {"agree": 8, "disagree": 0, "too_close_to_tell": 2}, "mean_difference": 0.046, "mean_absolute_difference_as_percent_of_the_mean_size": 15.4, "mean_absolute_difference_in_changes_between_members_as_percent_of_their_mean_size": 7.5}}}, {"quantity": "energy per atom over the bulk metal, in eV", "methods_and_checks": ["Slab DFT in our DFT code, on the lowest flat and heaped clusters that a search with learned potentials and DFT found. Each semilocal method relaxed those, and any hybrid's or VASP's values are single points. A positive binding is a gain. One that breaks or much stretches a bond of the slab counts as reacted, and is used only where no other was found, or where most clusters react. A cluster is heaped if an atom sits on top of others, or stands over 1.2 Å above one and clearly further from the slab, so an upright one counts. Any other is called flat, and can be tilted, puckered or even three-dimensional. Either may be a saddle. This method missed our own marks against measurements. In r²SCAN+rVV10, dimers' binding on metals had a median error of 47% (0.09 eV; always guessing the measured median gives 34%), too strong in 6 of 14, with the right sign in 10 of 11 changes over 0.1 eV. Lone atoms' binding, nearly all on metals, had a median error of 26% (0.53 eV; always guessing the measured median gives 15%), too strong in 21 of 26, with the right sign in 48 of 62 changes over 0.1 eV. Whether the flat cluster of six is the lower gave the observed wetting in 50 of 59 pairs, and wrongly said 'wets' in 9 and 'does not wet' in 0, while guessing that metals alone are wetted gets 50. No nitride, silica or passivated face was among these. The search can miss a form's lowest cluster, and the slab, its mesh or a sheet's cell can be too small. A search of twice the effort from another seed, on 25 random pairs whose surface mostly stays intact, ended over 0.1 eV lower for 8 of 129 structures and as much higher for 1 (by at most 1.2 eV, or 11% of that one's binding against free atoms). It found 6 forms that the first hadn't, and missed 3. With a denser mesh (and a metal one layer thicker) or a wider sheet, the binding per atom of 12 clusters of four against free atoms moved by at most 0.09 eV (2%). Heaped less flat moved by at most 0.11 eV (10% of its mean size), but for one case whose new search missed the lowest heap, by 2.0 eV."], "members": [{"member": "2 atoms", "r²SCAN+rVV10": -0.19, "RPBE": -0.44, "PBEsol": -0.08}, {"member": "3 atoms", "r²SCAN+rVV10": -0.3, "RPBE": -0.52, "PBEsol": -0.2}, {"member": "4 atoms", "r²SCAN+rVV10": -0.38, "RPBE": -0.58, "PBEsol": -0.28}, {"member": "5 atoms", "r²SCAN+rVV10": -0.42, "RPBE": -0.62, "PBEsol": -0.32}, {"member": "6 atoms", "r²SCAN+rVV10": -0.43, "RPBE": -0.63, "PBEsol": -0.33}], "agreement": {"margin": 0.04, "all methods": {"on_each_member's_sign": {"agree": 5, "disagree": 0}, "on_each_pair's_order": {"agree": 8, "disagree": 0, "too_close_to_tell": 2}}, "RPBE against r²SCAN+rVV10": {"on_each_member's_sign": {"agree": 5, "disagree": 0}, "on_each_pair's_order": {"agree": 8, "disagree": 0, "too_close_to_tell": 2}, "mean_difference": -0.214, "mean_absolute_difference_as_percent_of_the_mean_size": 62.2, "mean_absolute_difference_in_changes_between_members_as_percent_of_their_mean_size": 20.0}, "PBEsol against r²SCAN+rVV10": {"on_each_member's_sign": {"agree": 5, "disagree": 0}, "on_each_pair's_order": {"agree": 8, "disagree": 0, "too_close_to_tell": 2}, "mean_difference": 0.102, "mean_absolute_difference_as_percent_of_the_mean_size": 29.7, "mean_absolute_difference_in_changes_between_members_as_percent_of_their_mean_size": 3.3}}}]}